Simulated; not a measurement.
{"series": "Vacancies, alone or with a guest, diffusing along the coincidence interface of C54 TiSi2(001) with Ru(0001)", "what_changes": "the moving element", "about": "These values are gathered from the members' own records, and the series may have further members that aren't given here. A pair of members is compared in the methods that have both. The methods disagree on it if two put it in opposite orders, each by more than any stated margin, and it's otherwise too close to tell if one is within that margin. Signs are counted likewise. A percentage is null where the mean size is within the margin. Agreement between methods doesn't show that they're right.", "quantities": [{"quantity": "migration barrier in the easiest direction, in eV", "methods_and_checks": ["r²SCAN forms and saddles in the DFT code, from a learned potential's search, with the other methods as single points on those structures, scaled to their own lattices. They're at 0 K, with one defect in a small periodic cell. Each migration barrier counts from the lowest state in its own cell, so an interface that binds the mover can have a higher one than the crystal and still carry more. A migration barrier leaves out the cost of forming the defect. Antisites weren't sought beside a guest, while one of the host's own defects stands for any small group that was found with that atom less or more. Guests weren't tried inside the liner or cap. This sort missed its lab check, of activation energies along wires' interfaces. Differences between liners or caps were off by 0.39 eV, or 128% of their measured size. Real liners and caps are often amorphous, and ours are crystals."], "members": [{"member": "the Si vacancy", "r²SCAN": 0.47, "PBEsol": 0.54, "RPBE": 0.44}, {"member": "S in place of Si, with one Si vacancy", "r²SCAN": 0.44, "PBEsol": 0.51, "RPBE": 0.46}, {"member": "the Ti vacancy", "r²SCAN": 2.4, "PBEsol": 2.42, "RPBE": 2.2}], "agreement": {"margin": 0.05, "all methods": {"on_each_member's_sign": {"agree": 3, "disagree": 0}, "on_each_pair's_order": {"agree": 2, "disagree": 0, "too_close_to_tell": 1}}, "PBEsol against r²SCAN": {"on_each_member's_sign": {"agree": 3, "disagree": 0}, "on_each_pair's_order": {"agree": 2, "disagree": 0, "too_close_to_tell": 1}, "mean_difference": 0.0533, "mean_absolute_difference_as_percent_of_the_mean_size": 4.8, "mean_absolute_difference_in_changes_between_members_as_percent_of_their_mean_size": 2.6}, "RPBE against r²SCAN": {"on_each_member's_sign": {"agree": 3, "disagree": 0}, "on_each_pair's_order": {"agree": 2, "disagree": 0, "too_close_to_tell": 1}, "mean_difference": -0.07, "mean_absolute_difference_as_percent_of_the_mean_size": 7.6, "mean_absolute_difference_in_changes_between_members_as_percent_of_their_mean_size": 11.2}}}, {"quantity": "segregation energy of the lowest state, in eV (negative where it's bound)", "methods_and_checks": ["r²SCAN forms and saddles in the DFT code, from a learned potential's search, with the other methods as single points on those structures, scaled to their own lattices. They're at 0 K, with one defect in a small periodic cell. Each migration barrier counts from the lowest state in its own cell, so an interface that binds the mover can have a higher one than the crystal and still carry more. A migration barrier leaves out the cost of forming the defect. Antisites weren't sought beside a guest, while one of the host's own defects stands for any small group that was found with that atom less or more. Guests weren't tried inside the liner or cap. This sort missed its lab check, of activation energies along wires' interfaces. Differences between liners or caps were off by 0.39 eV, or 128% of their measured size. Real liners and caps are often amorphous, and ours are crystals. "], "members": [{"member": "the Si vacancy", "r²SCAN": -0.59, "PBEsol": -0.58, "RPBE": -0.51}, {"member": "S in place of Si, with one Si vacancy", "r²SCAN": -0.31, "PBEsol": -0.29, "RPBE": -0.28}, {"member": "the Ti vacancy", "r²SCAN": -1.15, "PBEsol": -1.1, "RPBE": -1.04}], "agreement": {"margin": 0.05, "all methods": {"on_each_member's_sign": {"agree": 3, "disagree": 0}, "on_each_pair's_order": {"agree": 3, "disagree": 0}}, "PBEsol against r²SCAN": {"on_each_member's_sign": {"agree": 3, "disagree": 0}, "on_each_pair's_order": {"agree": 3, "disagree": 0}, "mean_difference": 0.0267, "mean_absolute_difference_as_percent_of_the_mean_size": 3.9, "mean_absolute_difference_in_changes_between_members_as_percent_of_their_mean_size": 4.8}, "RPBE against r²SCAN": {"on_each_member's_sign": {"agree": 3, "disagree": 0}, "on_each_pair's_order": {"agree": 3, "disagree": 0}, "mean_difference": 0.0733, "mean_absolute_difference_as_percent_of_the_mean_size": 10.7, "mean_absolute_difference_in_changes_between_members_as_percent_of_their_mean_size": 9.5}}}, {"quantity": "migration barrier in the easiest direction less the perfect crystal's, in eV", "methods_and_checks": ["r²SCAN forms and saddles in the DFT code, from a learned potential's search, with the other methods as single points on those structures, scaled to their own lattices. They're at 0 K, with one defect in a small periodic cell. Each migration barrier counts from the lowest state in its own cell, so an interface that binds the mover can have a higher one than the crystal and still carry more. A migration barrier leaves out the cost of forming the defect. Antisites weren't sought beside a guest, while one of the host's own defects stands for any small group that was found with that atom less or more. Guests weren't tried inside the liner or cap. This sort missed its lab check, of activation energies along wires' interfaces. Differences between liners or caps were off by 0.39 eV, or 128% of their measured size. Real liners and caps are often amorphous, and ours are crystals."], "members": [{"member": "the Si vacancy", "r²SCAN": 0.08, "PBEsol": 0.05, "RPBE": 0.03}, {"member": "S in place of Si, with one Si vacancy", "r²SCAN": -0.45, "PBEsol": -0.48, "RPBE": -0.43}, {"member": "the Ti vacancy", "r²SCAN": -1.45, "PBEsol": -1.42, "RPBE": -1.37}], "agreement": {"margin": 0.05, "all methods": {"on_each_member's_sign": {"agree": 2, "disagree": 0, "too_close_to_tell": 1}, "on_each_pair's_order": {"agree": 3, "disagree": 0}}, "PBEsol against r²SCAN": {"on_each_member's_sign": {"agree": 2, "disagree": 0, "too_close_to_tell": 1}, "on_each_pair's_order": {"agree": 3, "disagree": 0}, "mean_difference": -0.01, "mean_absolute_difference_as_percent_of_the_mean_size": 4.5, "mean_absolute_difference_in_changes_between_members_as_percent_of_their_mean_size": 3.9}, "RPBE against r²SCAN": {"on_each_member's_sign": {"agree": 2, "disagree": 0, "too_close_to_tell": 1}, "on_each_pair's_order": {"agree": 3, "disagree": 0}, "mean_difference": 0.0167, "mean_absolute_difference_as_percent_of_the_mean_size": 7.6, "mean_absolute_difference_in_changes_between_members_as_percent_of_their_mean_size": 8.5}}}, {"quantity": "activation energy of that mover's dilute flux in the easiest direction less the perfect crystal's, in eV (with the segregation energy counted)", "methods_and_checks": ["r²SCAN forms and saddles in the DFT code, from a learned potential's search, with the other methods as single points on those structures, scaled to their own lattices. They're at 0 K, with one defect in a small periodic cell. Each migration barrier counts from the lowest state in its own cell, so an interface that binds the mover can have a higher one than the crystal and still carry more. A migration barrier leaves out the cost of forming the defect. Antisites weren't sought beside a guest, while one of the host's own defects stands for any small group that was found with that atom less or more. Guests weren't tried inside the liner or cap. This sort missed its lab check, of activation energies along wires' interfaces. Differences between liners or caps were off by 0.39 eV, or 128% of their measured size. Real liners and caps are often amorphous, and ours are crystals. "], "members": [{"member": "the Si vacancy", "r²SCAN": -0.51, "PBEsol": -0.53, "RPBE": -0.48}, {"member": "S in place of Si, with one Si vacancy", "r²SCAN": -0.76, "PBEsol": -0.77, "RPBE": -0.71}, {"member": "the Ti vacancy", "r²SCAN": -2.6, "PBEsol": -2.52, "RPBE": -2.41}], "agreement": {"margin": 0.05, "all methods": {"on_each_member's_sign": {"agree": 3, "disagree": 0}, "on_each_pair's_order": {"agree": 3, "disagree": 0}}, "PBEsol against r²SCAN": {"on_each_member's_sign": {"agree": 3, "disagree": 0}, "on_each_pair's_order": {"agree": 3, "disagree": 0}, "mean_difference": 0.0167, "mean_absolute_difference_as_percent_of_the_mean_size": 2.8, "mean_absolute_difference_in_changes_between_members_as_percent_of_their_mean_size": 4.8}, "RPBE against r²SCAN": {"on_each_member's_sign": {"agree": 3, "disagree": 0}, "on_each_pair's_order": {"agree": 3, "disagree": 0}, "mean_difference": 0.09, "mean_absolute_difference_as_percent_of_the_mean_size": 7.0, "mean_absolute_difference_in_changes_between_members_as_percent_of_their_mean_size": 7.7}}}]}